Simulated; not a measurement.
{"series": "Local modes of C_Si–P_Si(-1) across hosts", "what_changes": "the host", "about": "These values are gathered from the members' own records, and the series may have further members that aren't given here. A pair of members is compared in the methods that have both. The methods disagree on it if two put it in opposite orders, each by more than any stated margin, and it's otherwise too close to tell if one is within that margin. Signs are counted likewise. A percentage is null where the mean size is within the margin. Agreement between methods doesn't show that they're right.", "quantities": [{"quantity": "the harmonic wavenumber of the highest local vibrational mode of the defect's light atoms and their neighbours, in cm⁻¹", "methods_and_checks": ["Plane-wave PAW DFT in VASP, by finite displacements, in cells of 64 to 224 sites. Each method relaxes the defect itself, on one fixed lattice. A mode counts as local only outside the host's phonon bands, so a defect with none may still vibrate faster than one whose mode lies in a gap between them. Another method's value is for the mode that is highest in r²SCAN, though it may not be that method's own highest. It's r²SCAN's value times their ratio, which may be from a smaller cell or fewer k-points. A small v is a vacancy. For modes of heavier atoms, r²SCAN passed a check against 45 measured lines in semiconductors, with none in an oxide. It found no mode for one. Its harmonic values of the rest were 2.0% off on average and 9% at worst, and its changes between defects in one host were 8% off, with the right sign in 269 of the 270 that were over 3%. HSE06 was about 2% off, and PBEsol and RPBE 3 to 4% too low."], "members": [{"member": "4H-SiC", "note": "In r²SCAN it lies 6% above the host's phonon bands, but so near them that the longest longitudinal optical waves, which the cell lacks, may reach it. The light atom with the largest share is P (12%), which is nearest to C at 1.70 Å and C at 1.83 Å.", "r²SCAN": 1012.0, "HSE06": 1020.0, "PBEsol": 992.0, "RPBE": 994.0}, {"member": "β-Si₃N₄", "note": "In r²SCAN it lies 17% above the host's phonon bands. The light atom with the largest share is P (16%), which is nearest to N at 1.54 Å and N at 1.68 Å.", "r²SCAN": 1308.0, "HSE06": 1318.0, "PBEsol": 1277.0, "RPBE": 1279.0}], "agreement": {"margin": 10.0, "all methods": {"on_each_member's_sign": {"agree": 2, "disagree": 0}, "on_each_pair's_order": {"agree": 1, "disagree": 0}}, "HSE06 against r²SCAN": {"on_each_member's_sign": {"agree": 2, "disagree": 0}, "on_each_pair's_order": {"agree": 1, "disagree": 0}, "mean_difference": 9.0, "mean_absolute_difference_as_percent_of_the_mean_size": 0.8, "mean_absolute_difference_in_changes_between_members_as_percent_of_their_mean_size": 0.7}, "PBEsol against r²SCAN": {"on_each_member's_sign": {"agree": 2, "disagree": 0}, "on_each_pair's_order": {"agree": 1, "disagree": 0}, "mean_difference": -25.5, "mean_absolute_difference_as_percent_of_the_mean_size": 2.2, "mean_absolute_difference_in_changes_between_members_as_percent_of_their_mean_size": 3.7}, "RPBE against r²SCAN": {"on_each_member's_sign": {"agree": 2, "disagree": 0}, "on_each_pair's_order": {"agree": 1, "disagree": 0}, "mean_difference": -23.5, "mean_absolute_difference_as_percent_of_the_mean_size": 2.0, "mean_absolute_difference_in_changes_between_members_as_percent_of_their_mean_size": 3.7}}}]}